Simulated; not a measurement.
{"series": "Reactions of TiF4 in the gas: exchange at Ti–F", "what_changes": "the other molecule", "about": "These values are gathered from the members' own records, and the series may have further members that aren't given here. A pair of members is compared in the methods that have both. The methods disagree on it if two put it in opposite orders, each by more than any stated margin, and it's otherwise too close to tell if one is within that margin. Signs are counted likewise. A percentage is null where the mean size is within the margin. Agreement between methods doesn't show that they're right.", "quantities": [{"quantity": "the reaction's enthalpy at 298 K, in kJ/mol", "methods_and_checks": ["Single points in def2-TZVPD in PySCF, on ωB97X-D3(BJ) structures (or in a few cases ωB97X-V's) that the learned potential OrbMol-v2 proposed, with harmonic thermal terms. Each is one reaction of free molecules in the gas, which was listed by rule, and the pair may react faster in another way. Against measurements on small molecules, ωB97M-V missed three of our five marks. Its reaction enthalpies are off by 7 kJ/mol on average (8%) in 27 cases with no transition metal, which passed, and by 20 (24%) in 14 with one, which missed. Its 16 rates of abstraction are off threefold on average, which passed. Its 12 other rates are off twentyfold, and their changes between like cases by 106%, which missed. The worst are its only two of transition metals: Ti(NMe2)4 with NH3 is ten million times too slow, for no known reason, and Fe(CO)4 with H2, which changes spin, 20,000 times too fast. Its 20 activation energies are off by 7 kJ/mol (42%), which missed. In that order CCSD(T), which lacks that Ti case, is off by 6%, 16%, elevenfold, eightfold and 21%. Four more cases have no calculated rate. Nearly all the rates are of silanes and germanes, and none is of Mo, W, Ru, Rh or Ir, nor of an exchange between centres, a silylation, an addition to an oxo or a transfer of O."], "members": [{"member": "TiF4 + (CH3)2NNH2 → Ti(CH3N(CH3)NH)F3 + HF", "ωB97M-V": 35.6, "PW6B95-D3(BJ)": 30.0, "PBE0-D3(BJ)": 32.9, "r²SCAN-D4": 40.2}, {"member": "TiF4 + (CH3)3CNH2 → Ti((CH3)3CNH)F3 + HF", "ωB97M-V": 75.4, "PW6B95-D3(BJ)": 70.6, "PBE0-D3(BJ)": 70.8, "r²SCAN-D4": 80.5}, {"member": "TiF4 + Al(C2H5)3 → Ti(C2H5)F3 + Al(C2H5)2F", "note": "Its own record has doubts.", "ωB97M-V": -25.2, "PW6B95-D3(BJ)": -27.2, "PBE0-D3(BJ)": -20.5, "r²SCAN-D4": -17.2}, {"member": "TiF4 + Al(CH3)2Cl → TiClF3 + Al(CH3)2F", "ωB97M-V": 6.6, "PW6B95-D3(BJ)": 2.1, "PBE0-D3(BJ)": 6.4, "r²SCAN-D4": 3.9}, {"member": "TiF4 + Al(CH3)3 → Ti(CH3)F3 + Al(CH3)2F", "note": "Its own record has doubts.", "ωB97M-V": -16.5, "PW6B95-D3(BJ)": -16.8, "PBE0-D3(BJ)": -10.6, "r²SCAN-D4": -6.5}, {"member": "TiF4 + Al(N(CH3)2)3 → Ti(N(CH3)2)F3 + Al(N(CH3)2)2F", "note": "Its own record has doubts.", "ωB97M-V": -31.0, "PW6B95-D3(BJ)": -37.0, "PBE0-D3(BJ)": -34.1, "r²SCAN-D4": -32.7}, {"member": "TiF4 + AlCl3 → TiClF3 + AlCl2F", "ωB97M-V": 5.8, "PW6B95-D3(BJ)": 2.0, "PBE0-D3(BJ)": 5.7, "r²SCAN-D4": 2.5}, {"member": "TiF4 + AlH(CH3)2 → TiHF3 + Al(CH3)2F", "ωB97M-V": -5.6, "PW6B95-D3(BJ)": -0.8, "PBE0-D3(BJ)": 5.0, "r²SCAN-D4": 12.2}, {"member": "TiF4 + AlH3 → TiHF3 + AlH2F", "note": "Its own record has doubts.", "ωB97M-V": 2.5, "PW6B95-D3(BJ)": 7.5, "PBE0-D3(BJ)": 13.4, "r²SCAN-D4": 20.7}, {"member": "TiF4 + AlI3 → TiF3I + AlFI2", "ωB97M-V": 11.5, "PW6B95-D3(BJ)": 8.0, "PBE0-D3(BJ)": 13.3, "r²SCAN-D4": 4.2}, {"member": "TiF4 + BBr3 → TiBrF3 + BBr2F", "ωB97M-V": -40.1, "PW6B95-D3(BJ)": -43.6, "PBE0-D3(BJ)": -38.9, "r²SCAN-D4": -43.1}, {"member": "TiF4 + BCl3 → TiClF3 + BCl2F", "note": "Its own record has doubts.", "ωB97M-V": -31.8, "PW6B95-D3(BJ)": -35.6, "PBE0-D3(BJ)": -31.4, "r²SCAN-D4": -34.1}, {"member": "TiF4 + BH3 → TiHF3 + BH2F", "ωB97M-V": 40.7, "PW6B95-D3(BJ)": 42.1, "PBE0-D3(BJ)": 47.2, "r²SCAN-D4": 59.6}, {"member": "TiF4 + CH3C(O)OH → Ti(CH3C(O)O)F3 + HF", "ωB97M-V": 24.7, "PW6B95-D3(BJ)": 23.7, "PBE0-D3(BJ)": 25.4, "r²SCAN-D4": 23.8}, {"member": "TiF4 + CH3CH(CH3)OH → Ti(CH3CH(CH3)O)F3 + HF", "ωB97M-V": 17.1, "PW6B95-D3(BJ)": 12.3, "PBE0-D3(BJ)": 13.5, "r²SCAN-D4": 18.7}, {"member": "TiF4 + CH3CH2OH → Ti(CH3CH2O)F3 + HF", "ωB97M-V": 19.8, "PW6B95-D3(BJ)": 15.3, "PBE0-D3(BJ)": 16.4, "r²SCAN-D4": 21.0}, {"member": "TiF4 + CH3OH → Ti(CH3O)F3 + HF", "ωB97M-V": 20.8, "PW6B95-D3(BJ)": 15.5, "PBE0-D3(BJ)": 17.7, "r²SCAN-D4": 22.5}, {"member": "TiF4 + CH3SH → Ti(CH3S)F3 + HF", "ωB97M-V": 84.2, "PW6B95-D3(BJ)": 74.8, "PBE0-D3(BJ)": 73.9, "r²SCAN-D4": 79.6}, {"member": "TiF4 + Ga(CH3)3 → Ti(CH3)F3 + Ga(CH3)2F", "ωB97M-V": 54.0, "PW6B95-D3(BJ)": 52.0, "PBE0-D3(BJ)": 57.7, "r²SCAN-D4": 61.8}, {"member": "TiF4 + GeH4 → TiHF3 + GeH3F", "ωB97M-V": 136.2, "PW6B95-D3(BJ)": 140.7, "PBE0-D3(BJ)": 146.6, "r²SCAN-D4": 157.5}, {"member": "TiF4 + H2O2 → Ti(OOH)F3 + HF", "ωB97M-V": 23.2, "PW6B95-D3(BJ)": 21.1, "PBE0-D3(BJ)": 23.0, "r²SCAN-D4": 17.3}, {"member": "TiF4 + HBr → TiBrF3 + HF", "ωB97M-V": 33.6, "PW6B95-D3(BJ)": 26.7, "PBE0-D3(BJ)": 25.3, "r²SCAN-D4": 30.2}, {"member": "TiF4 + HCOOH → Ti(HCOO)F3 + HF", "ωB97M-V": 38.4, "PW6B95-D3(BJ)": 38.3, "PBE0-D3(BJ)": 40.0, "r²SCAN-D4": 38.2}, {"member": "TiF4 + HCl → TiClF3 + HF", "ωB97M-V": 31.2, "PW6B95-D3(BJ)": 26.0, "PBE0-D3(BJ)": 24.8, "r²SCAN-D4": 29.2}, {"member": "TiF4 + HI → TiF3I + HF", "ωB97M-V": 48.4, "PW6B95-D3(BJ)": 38.3, "PBE0-D3(BJ)": 36.4, "r²SCAN-D4": 42.2}, {"member": "TiF4 + HN(CH3)2 → Ti(N(CH3)2)F3 + HF", "ωB97M-V": 71.6, "PW6B95-D3(BJ)": 66.4, "PBE0-D3(BJ)": 65.8, "r²SCAN-D4": 73.4}, {"member": "TiF4 + In(CH3)3 → Ti(CH3)F3 + In(CH3)2F", "note": "Its own record has doubts.", "ωB97M-V": 65.6, "PW6B95-D3(BJ)": 62.8, "PBE0-D3(BJ)": 68.0, "r²SCAN-D4": 69.6}, {"member": "TiF4 + N2H4 → Ti(NH2NH)F3 + HF", "ωB97M-V": 46.7, "PW6B95-D3(BJ)": 42.1, "PBE0-D3(BJ)": 43.5, "r²SCAN-D4": 49.8}, {"member": "TiF4 + PH3 → Ti(PH2)F3 + HF", "ωB97M-V": 149.1, "PW6B95-D3(BJ)": 143.6, "PBE0-D3(BJ)": 139.3, "r²SCAN-D4": 152.5}, {"member": "TiF4 + Si2Cl6 → Ti(SiCl3)F3 + SiCl3F", "note": "Its own record has doubts.", "ωB97M-V": 44.5, "PW6B95-D3(BJ)": 48.3, "PBE0-D3(BJ)": 58.0, "r²SCAN-D4": 58.2}, {"member": "TiF4 + Si2H6 → Ti(SiH3)F3 + SiH3F", "ωB97M-V": 60.2, "PW6B95-D3(BJ)": 64.0, "PBE0-D3(BJ)": 74.5, "r²SCAN-D4": 81.3}, {"member": "TiF4 + Si2H6 → TiHF3 + SiH3SiH2F", "ωB97M-V": 73.1, "PW6B95-D3(BJ)": 79.2, "PBE0-D3(BJ)": 85.7, "r²SCAN-D4": 94.6}, {"member": "TiF4 + SiCl(CH3)3 → TiClF3 + SiF(CH3)3", "ωB97M-V": -9.9, "PW6B95-D3(BJ)": -14.3, "PBE0-D3(BJ)": -8.5, "r²SCAN-D4": -13.9}, {"member": "TiF4 + SiCl4 → TiClF3 + SiCl3F", "ωB97M-V": -22.2, "PW6B95-D3(BJ)": -25.3, "PBE0-D3(BJ)": -20.4, "r²SCAN-D4": -26.9}, {"member": "TiF4 + SiH(CH3)3 → TiHF3 + SiF(CH3)3", "ωB97M-V": 34.5, "PW6B95-D3(BJ)": 41.7, "PBE0-D3(BJ)": 47.6, "r²SCAN-D4": 54.4}, {"member": "TiF4 + SiH2Cl2 → Ti(SiHCl2)F3 + HF", "ωB97M-V": 195.4, "PW6B95-D3(BJ)": 189.9, "PBE0-D3(BJ)": 185.4, "r²SCAN-D4": 207.1}, {"member": "TiF4 + SiH2Cl2 → TiClF3 + SiH2ClF", "ωB97M-V": -14.8, "PW6B95-D3(BJ)": -18.3, "PBE0-D3(BJ)": -13.3, "r²SCAN-D4": -18.0}, {"member": "TiF4 + SiH2Cl2 → TiHF3 + SiHCl2F", "ωB97M-V": 45.2, "PW6B95-D3(BJ)": 52.5, "PBE0-D3(BJ)": 58.3, "r²SCAN-D4": 64.1}, {"member": "TiF4 + SiH2I2 → TiF3I + SiH2FI", "ωB97M-V": -9.6, "PW6B95-D3(BJ)": -13.8, "PBE0-D3(BJ)": -6.8, "r²SCAN-D4": -15.6}, {"member": "TiF4 + SiH3N(CH3)2 → Ti(N(CH3)2)F3 + SiH3F", "note": "Its own record has doubts.", "ωB97M-V": -6.2, "PW6B95-D3(BJ)": -12.6, "PBE0-D3(BJ)": -6.8, "r²SCAN-D4": -7.7}, {"member": "TiF4 + SiH4 → Ti(SiH3)F3 + HF", "ωB97M-V": 191.2, "PW6B95-D3(BJ)": 187.8, "PBE0-D3(BJ)": 182.9, "r²SCAN-D4": 205.6}, {"member": "TiF4 + SiHCl3 → Ti(SiCl3)F3 + HF", "ωB97M-V": 193.0, "PW6B95-D3(BJ)": 186.7, "PBE0-D3(BJ)": 182.1, "r²SCAN-D4": 203.6}, {"member": "TiF4 + SnCl4 → TiClF3 + SnCl3F", "ωB97M-V": 60.3, "PW6B95-D3(BJ)": 57.7, "PBE0-D3(BJ)": 60.3, "r²SCAN-D4": 54.4}, {"member": "TiF4 + TiCl4 → TiClF3 + TiCl3F", "ωB97M-V": 2.2, "PW6B95-D3(BJ)": 4.6, "PBE0-D3(BJ)": 4.3, "r²SCAN-D4": 1.4}, {"member": "TiF4 + Zn(C2H5)2 → Ti(C2H5)F3 + Zn(C2H5)F", "ωB97M-V": 61.0, "PW6B95-D3(BJ)": 58.8, "PBE0-D3(BJ)": 63.4, "r²SCAN-D4": 68.8}], "agreement": {"margin": 4.0, "all methods": {"on_each_member's_sign": {"agree": 40, "disagree": 1, "too_close_to_tell": 4}, "on_each_pair's_order": {"agree": 887, "disagree": 20, "too_close_to_tell": 83}}, "PW6B95-D3(BJ) against ωB97M-V": {"on_each_member's_sign": {"agree": 40, "disagree": 0, "too_close_to_tell": 5}, "on_each_pair's_order": {"agree": 920, "disagree": 2, "too_close_to_tell": 68}, "mean_difference": -2.28, "mean_absolute_difference_as_percent_of_the_mean_size": 8.8, "mean_absolute_difference_in_changes_between_members_as_percent_of_their_mean_size": 7.6}, "PBE0-D3(BJ) against ωB97M-V": {"on_each_member's_sign": {"agree": 42, "disagree": 1, "too_close_to_tell": 2}, "on_each_pair's_order": {"agree": 907, "disagree": 8, "too_close_to_tell": 75}, "mean_difference": 0.729, "mean_absolute_difference_as_percent_of_the_mean_size": 11.1, "mean_absolute_difference_in_changes_between_members_as_percent_of_their_mean_size": 13.1}, "r²SCAN-D4 against ωB97M-V": {"on_each_member's_sign": {"agree": 40, "disagree": 1, "too_close_to_tell": 4}, "on_each_pair's_order": {"agree": 899, "disagree": 19, "too_close_to_tell": 72}, "mean_difference": 4.41, "mean_absolute_difference_as_percent_of_the_mean_size": 15.2, "mean_absolute_difference_in_changes_between_members_as_percent_of_their_mean_size": 16.6}}}, {"quantity": "the enthalpy of the fastest path's highest saddle over the free reactants at 298 K, in kJ/mol", "methods_and_checks": ["Single points in def2-TZVPD in PySCF, on ωB97X-D3(BJ) structures (or in a few cases ωB97X-V's) that the learned potential OrbMol-v2 proposed, with harmonic thermal terms. Each is one reaction of free molecules in the gas, which was listed by rule, and the pair may react faster in another way. Against measurements on small molecules, ωB97M-V missed three of our five marks. Its reaction enthalpies are off by 7 kJ/mol on average (8%) in 27 cases with no transition metal, which passed, and by 20 (24%) in 14 with one, which missed. Its 16 rates of abstraction are off threefold on average, which passed. Its 12 other rates are off twentyfold, and their changes between like cases by 106%, which missed. The worst are its only two of transition metals: Ti(NMe2)4 with NH3 is ten million times too slow, for no known reason, and Fe(CO)4 with H2, which changes spin, 20,000 times too fast. Its 20 activation energies are off by 7 kJ/mol (42%), which missed. In that order CCSD(T), which lacks that Ti case, is off by 6%, 16%, elevenfold, eightfold and 21%. Four more cases have no calculated rate. Nearly all the rates are of silanes and germanes, and none is of Mo, W, Ru, Rh or Ir, nor of an exchange between centres, a silylation, an addition to an oxo or a transfer of O."], "members": [{"member": "TiF4 + (CH3)2NNH2 → Ti(CH3N(CH3)NH)F3 + HF", "ωB97M-V": 22.5, "PW6B95-D3(BJ)": 21.5, "PBE0-D3(BJ)": 19.3, "r²SCAN-D4": 13.9}, {"member": "TiF4 + (CH3)3CNH2 → Ti((CH3)3CNH)F3 + HF", "ωB97M-V": 61.5, "PW6B95-D3(BJ)": 60.1, "PBE0-D3(BJ)": 55.6, "r²SCAN-D4": 54.7}, {"member": "TiF4 + Al(C2H5)3 → Ti(C2H5)F3 + Al(C2H5)2F", "note": "Its own record has doubts.", "ωB97M-V": -57.3, "PW6B95-D3(BJ)": -61.3, "PBE0-D3(BJ)": -47.6, "r²SCAN-D4": -51.0}, {"member": "TiF4 + Al(CH3)3 → Ti(CH3)F3 + Al(CH3)2F", "note": "Its own record has doubts.", "ωB97M-V": -48.7, "PW6B95-D3(BJ)": -48.5, "PBE0-D3(BJ)": -37.4, "r²SCAN-D4": -41.4}, {"member": "TiF4 + AlH3 → TiHF3 + AlH2F", "note": "Its own record has doubts.", "ωB97M-V": -60.3, "PW6B95-D3(BJ)": -68.9, "PBE0-D3(BJ)": -65.5, "r²SCAN-D4": -70.1}, {"member": "TiF4 + BBr3 → TiBrF3 + BBr2F", "ωB97M-V": 14.6, "PW6B95-D3(BJ)": 18.3, "PBE0-D3(BJ)": 19.9, "r²SCAN-D4": 16.6}, {"member": "TiF4 + BCl3 → TiClF3 + BCl2F", "note": "Its own record has doubts.", "ωB97M-V": 13.6, "PW6B95-D3(BJ)": 17.6, "PBE0-D3(BJ)": 18.6, "r²SCAN-D4": 13.6}, {"member": "TiF4 + CH3C(O)OH → Ti(CH3C(O)O)F3 + HF", "ωB97M-V": 16.1, "PW6B95-D3(BJ)": 17.5, "PBE0-D3(BJ)": 19.4, "r²SCAN-D4": 8.6}, {"member": "TiF4 + CH3CH(CH3)OH → Ti(CH3CH(CH3)O)F3 + HF", "ωB97M-V": 13.0, "PW6B95-D3(BJ)": 14.5, "PBE0-D3(BJ)": 10.0, "r²SCAN-D4": 1.7}, {"member": "TiF4 + CH3CH2OH → Ti(CH3CH2O)F3 + HF", "ωB97M-V": 14.8, "PW6B95-D3(BJ)": 16.6, "PBE0-D3(BJ)": 12.0, "r²SCAN-D4": 3.3}, {"member": "TiF4 + CH3OH → Ti(CH3O)F3 + HF", "ωB97M-V": 17.5, "PW6B95-D3(BJ)": 19.1, "PBE0-D3(BJ)": 15.0, "r²SCAN-D4": 6.4}, {"member": "TiF4 + CH3SH → Ti(CH3S)F3 + HF", "ωB97M-V": 76.0, "PW6B95-D3(BJ)": 72.0, "PBE0-D3(BJ)": 62.3, "r²SCAN-D4": 55.3}, {"member": "TiF4 + GeH4 → TiHF3 + GeH3F", "ωB97M-V": 137.1, "PW6B95-D3(BJ)": 132.7, "PBE0-D3(BJ)": 135.6, "r²SCAN-D4": 133.9}, {"member": "TiF4 + H2O2 → Ti(OOH)F3 + HF", "ωB97M-V": 23.9, "PW6B95-D3(BJ)": 25.8, "PBE0-D3(BJ)": 24.4, "r²SCAN-D4": 5.0}, {"member": "TiF4 + HBr → TiBrF3 + HF", "ωB97M-V": 53.2, "PW6B95-D3(BJ)": 52.1, "PBE0-D3(BJ)": 44.0, "r²SCAN-D4": 35.4}, {"member": "TiF4 + HCOOH → Ti(HCOO)F3 + HF", "ωB97M-V": 25.1, "PW6B95-D3(BJ)": 26.9, "PBE0-D3(BJ)": 29.8, "r²SCAN-D4": 19.1}, {"member": "TiF4 + HCl → TiClF3 + HF", "ωB97M-V": 50.6, "PW6B95-D3(BJ)": 50.7, "PBE0-D3(BJ)": 42.8, "r²SCAN-D4": 33.3}, {"member": "TiF4 + HI → TiF3I + HF", "ωB97M-V": 68.3, "PW6B95-D3(BJ)": 64.5, "PBE0-D3(BJ)": 56.1, "r²SCAN-D4": 48.5}, {"member": "TiF4 + HN(CH3)2 → Ti(N(CH3)2)F3 + HF", "ωB97M-V": 60.1, "PW6B95-D3(BJ)": 59.9, "PBE0-D3(BJ)": 53.5, "r²SCAN-D4": 52.0}, {"member": "TiF4 + In(CH3)3 → Ti(CH3)F3 + In(CH3)2F", "note": "Its own record has doubts.", "ωB97M-V": -0.1, "PW6B95-D3(BJ)": -1.5, "PBE0-D3(BJ)": 4.2, "r²SCAN-D4": -8.9}, {"member": "TiF4 + N2H4 → Ti(NH2NH)F3 + HF", "ωB97M-V": 31.9, "PW6B95-D3(BJ)": 31.9, "PBE0-D3(BJ)": 28.5, "r²SCAN-D4": 22.2}, {"member": "TiF4 + PH3 → Ti(PH2)F3 + HF", "ωB97M-V": 164.6, "PW6B95-D3(BJ)": 157.9, "PBE0-D3(BJ)": 146.5, "r²SCAN-D4": 140.5}, {"member": "TiF4 + Si2H6 → Ti(SiH3)F3 + SiH3F", "ωB97M-V": 153.4, "PW6B95-D3(BJ)": 139.6, "PBE0-D3(BJ)": 149.3, "r²SCAN-D4": 143.4}, {"member": "TiF4 + Si2H6 → TiHF3 + SiH3SiH2F", "ωB97M-V": 107.5, "PW6B95-D3(BJ)": 100.9, "PBE0-D3(BJ)": 104.9, "r²SCAN-D4": 102.7}, {"member": "TiF4 + SiCl(CH3)3 → TiClF3 + SiF(CH3)3", "ωB97M-V": 66.9, "PW6B95-D3(BJ)": 65.1, "PBE0-D3(BJ)": 72.2, "r²SCAN-D4": 64.0}, {"member": "TiF4 + SiCl4 → TiClF3 + SiCl3F", "ωB97M-V": 76.0, "PW6B95-D3(BJ)": 72.3, "PBE0-D3(BJ)": 78.5, "r²SCAN-D4": 71.0}, {"member": "TiF4 + SiH(CH3)3 → TiHF3 + SiF(CH3)3", "ωB97M-V": 86.3, "PW6B95-D3(BJ)": 82.0, "PBE0-D3(BJ)": 85.3, "r²SCAN-D4": 82.4}, {"member": "TiF4 + SiH2Cl2 → Ti(SiHCl2)F3 + HF", "ωB97M-V": 219.2, "PW6B95-D3(BJ)": 210.4, "PBE0-D3(BJ)": 198.6, "r²SCAN-D4": 197.6}, {"member": "TiF4 + SiH2Cl2 → TiClF3 + SiH2ClF", "ωB97M-V": 60.3, "PW6B95-D3(BJ)": 56.8, "PBE0-D3(BJ)": 62.8, "r²SCAN-D4": 55.7}, {"member": "TiF4 + SiH2Cl2 → TiHF3 + SiHCl2F", "ωB97M-V": 92.1, "PW6B95-D3(BJ)": 82.1, "PBE0-D3(BJ)": 90.2, "r²SCAN-D4": 84.0}, {"member": "TiF4 + SiH2I2 → TiF3I + SiH2FI", "ωB97M-V": 65.8, "PW6B95-D3(BJ)": 56.6, "PBE0-D3(BJ)": 64.5, "r²SCAN-D4": 58.7}, {"member": "TiF4 + SiH3N(CH3)2 → Ti(N(CH3)2)F3 + SiH3F", "note": "Its own record has doubts.", "ωB97M-V": -0.1, "PW6B95-D3(BJ)": -1.6, "PBE0-D3(BJ)": 3.1, "r²SCAN-D4": -4.4}, {"member": "TiF4 + SiH4 → Ti(SiH3)F3 + HF", "ωB97M-V": 210.2, "PW6B95-D3(BJ)": 203.5, "PBE0-D3(BJ)": 190.7, "r²SCAN-D4": 190.8}, {"member": "TiF4 + SiHCl3 → Ti(SiCl3)F3 + HF", "ωB97M-V": 221.6, "PW6B95-D3(BJ)": 212.5, "PBE0-D3(BJ)": 200.6, "r²SCAN-D4": 199.0}, {"member": "TiF4 + SnCl4 → TiClF3 + SnCl3F", "ωB97M-V": 27.6, "PW6B95-D3(BJ)": 27.3, "PBE0-D3(BJ)": 31.8, "r²SCAN-D4": 19.0}, {"member": "TiF4 + Zn(C2H5)2 → Ti(C2H5)F3 + Zn(C2H5)F", "ωB97M-V": 15.7, "PW6B95-D3(BJ)": 10.4, "PBE0-D3(BJ)": 18.1, "r²SCAN-D4": 7.8}], "agreement": {"margin": 4.0, "all methods": {"on_each_member's_sign": {"agree": 32, "disagree": 1, "too_close_to_tell": 3}, "on_each_pair's_order": {"agree": 565, "disagree": 9, "too_close_to_tell": 56}}, "PW6B95-D3(BJ) against ωB97M-V": {"on_each_member's_sign": {"agree": 34, "disagree": 0, "too_close_to_tell": 2}, "on_each_pair's_order": {"agree": 586, "disagree": 0, "too_close_to_tell": 44}, "mean_difference": -2.87, "mean_absolute_difference_as_percent_of_the_mean_size": 5.7, "mean_absolute_difference_in_changes_between_members_as_percent_of_their_mean_size": 6.4}, "PBE0-D3(BJ) against ωB97M-V": {"on_each_member's_sign": {"agree": 34, "disagree": 0, "too_close_to_tell": 2}, "on_each_pair's_order": {"agree": 580, "disagree": 2, "too_close_to_tell": 48}, "mean_difference": -2.86, "mean_absolute_difference_as_percent_of_the_mean_size": 9.5, "mean_absolute_difference_in_changes_between_members_as_percent_of_their_mean_size": 11.9}, "r²SCAN-D4 against ωB97M-V": {"on_each_member's_sign": {"agree": 32, "disagree": 0, "too_close_to_tell": 4}, "on_each_pair's_order": {"agree": 569, "disagree": 5, "too_close_to_tell": 56}, "mean_difference": -9.34, "mean_absolute_difference_as_percent_of_the_mean_size": 15.1, "mean_absolute_difference_in_changes_between_members_as_percent_of_their_mean_size": 11.4}}}]}